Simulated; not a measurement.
{"material": "ZrO2 with Si on 12.5% of the cation sites, as a (111) film at -2% biaxial strain", "wanted": "its polar phase's reversal", "method": "Plane-wave PAW r²SCAN+rVV10 relaxations, in a cell of 96 sites, from starts that the learned potential PET-MAD proposed.", "no_result": "No stress-free polar phase was found for this composition, so there was no plane from which to strain a film.", "run_times": ["one phase's search with PET-MAD, and its r²SCAN+rVV10 relaxations, 5 runs (96 atoms): 270 to 745 s each on 4 vCPUs (AMD EPYC).", "one phase's search with PET-MAD, and its r²SCAN+rVV10 relaxations, 5 runs (96 atoms): 323 to 881 s each on 8 vCPUs (AMD EPYC)."]}